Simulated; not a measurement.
{"property": "energy of slip along a plane", "host": "TiC", "host_structure": "rock-salt", "slip": "slip by 1/2[1 -1 0] on (1 1 0)", "condition": "−3% of normal strain", "series": ["The slip by 1/2[1 -1 0] on (1 1 0) in rock-salt TiC, by normal strain"], "definition": "It's the generalised stacking-fault energy: the excess over the perfect crystal, for each unit of area, as the crystal above a plane slips on that below. Its highest value is the unstable fault energy, and isn't a dislocation's Peierls barrier. On the straight path the atoms and the cell relax only along the normal. Its second half mirrors its first. No atom relaxes along the vector, and the plane keeps its smallest cell, so a lower route may exist. The strain lies along the normal, with the plane's lattice held. Every functional's energy is at r²SCAN's constant normal stress, and counts the work done against that, which is most of the strain's effect, so their agreement on it says little.", "method": "r²SCAN, with plane waves and PAW, in a leaning periodic cell of 30 atoms with no vacuum, and one slip plane in its 22 Å. The learned potential PET-MAD mapped 121 shifts, up to 1.1 Å to either side of the straight path, in the unstrained neutral crystal. It found no route over 4% lower, and r²SCAN's top fell by under 2% when it was shaken and freed sideways. The plane waves faded out smoothly about a cutoff of 390 eV, with Gaussian smearing of 0.2 eV, and energies are taken to zero width. It was relaxed on 11×8×1 k-points, and its energy is on 18×13×2 (generalised). The DFT code's search for lower electronic states ran on each final structure, and included magnetic ones. PBEsol, RPBE and LDA repeated the highest points as single points on r²SCAN's structures, at 390, 390 and 390 eV. The structures were scaled by 0.992 for PBEsol, 1.007 for RPBE and 0.985 for LDA, which brings the pure host to that functional's own volume. There is no spin–orbit coupling, and no vibration or temperature. Neighbours are listed out to 2.64 Å, or to 1.22 times the nearest one's distance if that is more.", "known_errors": "The energy of slip hasn't been checked against measurements. Cells half as long again moved six curves' tops by 0.3% on average. A search on a wider grid, with about four times the points, found no lower unbroken path for any of 20 curves drawn at random. The effect of strain or of carriers hasn't been checked against measurements.", "geometry_r2SCAN": {"vector_in_the_printed_cells_ang": [3.06, 0.0, 0.0], "its_length_ang": 3.06, "gap_between_the_atomic_planes_ang": 1.484}, "straight_path": {"highest_energy_mJ_per_m2": {"r2SCAN": 3066, "PBEsol": 3336, "RPBE": 2864, "LDA": 3472}, "its_share_of_the_vector": 0.5, "steepest_slope_r2SCAN_GPa": 33.57, "curve_r2SCAN": {"share_of_the_vector": [0.083, 0.167, 0.25, 0.333, 0.417, 0.5], "energy_mJ_per_m2": [385, 1195, 1989, 2589, 2948, 3066], "restoring_stress_GPa": [27.0, 33.3, 27.92, 18.96, 9.33, 0.0], "expansion_along_the_normal_ang": [0.16, 0.25, 0.32, 0.37, 0.38], "shortest_distance_across_the_plane_ang": ["Ti–C 2.01", "C–Ti 1.96", "Ti–C 1.96", "Ti–C 1.96", "Ti–C 1.97", "Ti–C 1.98"]}, "at_the_highest_point_r2SCAN": {"on_the_coarser_mesh_mJ_per_m2": 3075, "nearest_inequivalent_atoms": [{"element": "C", "height_ang": 0.96, "neighbours_ang": "1 Ti at 1.976, 2 Ti at 2.086, 2 Ti at 2.164", "bader_charge_e": -1.68}, {"element": "Ti", "height_ang": 0.99, "neighbours_ang": "1 C at 1.976, 2 C at 2.051, 2 C at 2.164", "bader_charge_e": 1.74}, {"element": "C", "height_ang": 2.35, "neighbours_ang": "2 Ti at 2.051, 2 Ti at 2.164, 2 Ti at 2.181", "bader_charge_e": -1.84}, {"element": "Ti", "height_ang": 2.37, "neighbours_ang": "2 C at 2.086, 2 C at 2.157, 2 C at 2.164", "bader_charge_e": 1.78}, {"element": "C", "height_ang": 3.89, "neighbours_ang": "2 Ti at 2.122, 2 Ti at 2.157, 2 Ti at 2.164", "bader_charge_e": -1.77}, {"element": "Ti", "height_ang": 3.91, "neighbours_ang": "2 C at 2.108, 2 C at 2.164, 2 C at 2.181", "bader_charge_e": 1.78}], "cell_ang": [[3.06, 0.0, 0.0], [0.0, 4.328, 0.0], [0.0, -2.164, 22.644]], "atoms_ang": ["Ti 1.530 2.164 0.790", "C 1.530 0.000 0.791", "Ti 0.000 0.000 2.278", "C 0.000 2.164 2.279", "Ti 1.530 2.164 3.751", "C 1.530 0.000 3.756", "Ti 0.000 0.000 5.250", "C 0.000 2.164 5.256", "Ti 1.530 2.164 6.705", "C 1.530 0.000 6.720", "Ti 0.000 0.000 8.240", "C 0.000 2.164 8.260", "Ti 1.530 2.164 9.626", "C 1.530 0.000 9.658", "Ti 1.530 0.000 11.635", "C 1.530 2.164 11.603", "Ti 0.000 2.164 13.021", "C 0.000 0.000 13.001", "Ti 1.530 0.000 14.556", "C 1.530 2.164 14.541", "Ti 0.000 2.164 16.011", "C 0.000 0.000 16.005", "Ti 1.530 0.000 17.510", "C 1.530 2.164 17.505", "Ti 0.000 2.164 18.984", "C 0.000 0.000 18.983", "Ti 1.530 0.000 20.471", "C 1.530 2.164 20.470", "Ti 0.000 2.164 21.953", "C 0.000 0.000 21.953"]}}, "perfect_crystal_r2SCAN": {"space_group": "Fm-3m (225)", "unstrained_cell_to_which_the_indices_refer": {"a_ang": 4.328, "b_ang": 4.328, "c_ang": 4.328, "alpha": 90.0, "beta": 90.0, "gamma": 90.0}, "bulk_modulus_at_fixed_shape_and_sites_GPa": 263, "stress_xx_yy_zz_GPa_tension_positive": [-5.0, -4.1, -16.7], "atoms": [{"element": "Ti", "neighbours_ang": "4 C at 2.132, 2 C at 2.164", "bader_charge_e": 1.78}, {"element": "C", "neighbours_ang": "4 Ti at 2.132, 2 Ti at 2.164", "bader_charge_e": -1.78}]}, "run_times": ["r²SCAN relaxation of the perfect crystal, in the DFT code (2 atoms): 14 s on 8 vCPUs (AMD EPYC).", "a search of paths of slip on the learned potential PET-MAD (16 atoms): 40 s on 16 vCPUs (AMD EPYC).", "r²SCAN single points of the perfect crystal, in the DFT code (30 atoms): 494 s on 8 vCPUs (Intel Xeon).", "r²SCAN relaxations and single points along a slip, in the DFT code, 7 runs (30 atoms): 262 to 529 s each on 16 vCPUs (AMD EPYC, AMD EPYC 9755, Intel Xeon).", "PBEsol search for the perfect crystal's volume, in the DFT code (2 atoms): 12 s on 8 vCPUs (AMD EPYC 9755).", "PBEsol single points on r²SCAN's structures, in the DFT code (30 atoms): 213 s on 16 vCPUs (Intel Xeon 6975P-C).", "RPBE search for the perfect crystal's volume, in the DFT code (2 atoms): 7 s on 8 vCPUs (AMD EPYC 9755).", "RPBE single points on r²SCAN's structures, in the DFT code (30 atoms): 266 s on 16 vCPUs (AMD EPYC 9755).", "LDA search for the perfect crystal's volume, in the DFT code (2 atoms): 5 s on 8 vCPUs (AMD EPYC 9755).", "LDA single points on r²SCAN's structures, in the DFT code (30 atoms): 196 s on 16 vCPUs (AMD EPYC 9755)."]}